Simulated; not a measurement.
{"series": "On Co(0001) with an adatom, one Co atom takes one tfac after another", "what_changes": "their number", "about": "These values are gathered from the members' own records, and the series may have further members that aren't given here. A pair of members is compared in the methods that have both. The methods disagree on it if two put it in opposite orders, each by more than any stated margin, and it's otherwise too close to tell if one is within that margin. Signs are counted likewise. A percentage is null where the mean size is within the margin. Agreement between methods doesn't show that they're right.", "quantities": [{"quantity": "the energy to take up the last ligand from its acid, in eV", "methods_and_checks": ["A model of a step in thermal atomic layer etching. Materials and reagents are varied systematically, so this pair needn't be a known or workable etch. Each value is the energy of its equation's right side less the left, so a large positive one is a very unfavourable step. What isn't in square brackets is a gas. Each gas is the one written molecule, though some would condense or form dimers, as those of Al and Ga do strongly. Plane-wave PAW DFT, with no zero-point terms. Learned potentials proposed the structures, r²SCAN+rVV10 converged them, and any other method is a single point on those. RPBE has no dispersion term, so can put a state that dispersion binds, as it does a large adsorbed molecule, far too high. This sort of step hasn't been checked against measurements on surfaces."], "members": [{"member": "1", "note": "[surface] + Htfac → [Co with 1 tfac] + 0.5 H₂. A ligand's carbon atoms bond to the terrace. The surface has reduced one tfac or more, by their Bader charges. tfac is trifluoroacetylacetonate.", "r²SCAN+rVV10": -1.99, "rev-vdW-DF2": -1.14, "RPBE": 0.87}, {"member": "2", "note": "[Co with 1 tfac] + Htfac → [Co with 2 tfac] + 0.5 H₂. A ligand's carbon atoms bond to the terrace. The surface has reduced one tfac or more, by their Bader charges. tfac is trifluoroacetylacetonate. Its own record lists a doubt.", "r²SCAN+rVV10": -2.42, "rev-vdW-DF2": -1.85, "RPBE": 0.42}], "agreement": {"margin": 0.03, "rev-vdW-DF2 against r²SCAN+rVV10": {"on_each_member's_sign": {"agree": 2, "disagree": 0}, "on_each_pair's_order": {"agree": 1, "disagree": 0}, "mean_difference": 0.71, "mean_absolute_difference_as_percent_of_the_mean_size": 32.2, "mean_absolute_difference_in_changes_between_members_as_percent_of_their_mean_size": 65.1}, "RPBE against r²SCAN+rVV10": {"on_each_member's_sign": {"agree": 0, "disagree": 2}, "on_each_pair's_order": {"agree": 1, "disagree": 0}, "mean_difference": 2.85, "mean_absolute_difference_as_percent_of_the_mean_size": 129.3, "mean_absolute_difference_in_changes_between_members_as_percent_of_their_mean_size": 4.7}}}, {"quantity": "the energy for the atom to leave with its ligands, in eV", "methods_and_checks": ["A model of a step in thermal atomic layer etching. Materials and reagents are varied systematically, so this pair needn't be a known or workable etch. Each value is the energy of its equation's right side less the left, so a large positive one is a very unfavourable step. What isn't in square brackets is a gas. Each gas is the one written molecule, though some would condense or form dimers, as those of Al and Ga do strongly. Plane-wave PAW DFT, with no zero-point terms. Learned potentials proposed the structures, r²SCAN+rVV10 converged them, and any other method is a single point on those. RPBE has no dispersion term, so can put a state that dispersion binds, as it does a large adsorbed molecule, far too high. This sort of step hasn't been checked against measurements on surfaces."], "members": [{"member": "1", "note": "[Co with 1 tfac] → [flat surface] + Co(tfac). A ligand's carbon atoms bond to the terrace. The surface has reduced one tfac or more, by their Bader charges.", "r²SCAN+rVV10": 3.92, "rev-vdW-DF2": 3.12, "RPBE": 0.87}, {"member": "2", "note": "[Co with 2 tfac] → [flat surface] + Co(tfac)₂. A ligand's carbon atoms bond to the terrace. The surface has reduced one tfac or more, by their Bader charges. In r²SCAN+rVV10 another spin of Co(tfac)₂ lies within 0.3 eV, which the other methods didn't calculate and may prefer. Its own record lists a doubt.", "r²SCAN+rVV10": 3.8, "rev-vdW-DF2": 2.98, "RPBE": -1.35}], "agreement": {"margin": 0.03, "all methods but RPBE": {"on_each_member's_sign": {"agree": 2, "disagree": 0}, "on_each_pair's_order": {"agree": 1, "disagree": 0}}, "all methods": {"on_each_member's_sign": {"agree": 1, "disagree": 1}, "on_each_pair's_order": {"agree": 1, "disagree": 0}}, "rev-vdW-DF2 against r²SCAN+rVV10": {"on_each_member's_sign": {"agree": 2, "disagree": 0}, "on_each_pair's_order": {"agree": 1, "disagree": 0}, "mean_difference": -0.81, "mean_absolute_difference_as_percent_of_the_mean_size": 21.0, "mean_absolute_difference_in_changes_between_members_as_percent_of_their_mean_size": 16.7}, "RPBE against r²SCAN+rVV10": {"on_each_member's_sign": {"agree": 1, "disagree": 1}, "on_each_pair's_order": {"agree": 1, "disagree": 0}, "mean_difference": -4.1, "mean_absolute_difference_as_percent_of_the_mean_size": 106.2, "mean_absolute_difference_in_changes_between_members_as_percent_of_their_mean_size": 1750.0}}}, {"quantity": "the energy of the whole removal from this site, in eV", "methods_and_checks": ["A model of a step in thermal atomic layer etching. Materials and reagents are varied systematically, so this pair needn't be a known or workable etch. Each value is the energy of its equation's right side less the left, so a large positive one is a very unfavourable step. What isn't in square brackets is a gas. Each gas is the one written molecule, though some would condense or form dimers, as those of Al and Ga do strongly. Plane-wave PAW DFT, with no zero-point terms. Learned potentials proposed the structures, r²SCAN+rVV10 converged them, and any other method is a single point on those. RPBE has no dispersion term, so can put a state that dispersion binds, as it does a large adsorbed molecule, far too high. This sort of step hasn't been checked against measurements on surfaces."], "members": [{"member": "1", "note": "[surface] + Htfac → [flat surface] + Co(tfac) + 0.5 H₂.", "r²SCAN+rVV10": 1.92, "rev-vdW-DF2": 1.98, "RPBE": 1.73}, {"member": "2", "note": "[surface] + 2 Htfac → [flat surface] + Co(tfac)₂ + H₂. In r²SCAN+rVV10 another spin of Co(tfac)₂ lies within 0.3 eV, which the other methods didn't calculate and may prefer. Its own record lists a doubt.", "r²SCAN+rVV10": -0.61, "rev-vdW-DF2": -0.01, "RPBE": -0.06}], "agreement": {"margin": 0.03, "all methods but RPBE": {"on_each_member's_sign": {"agree": 1, "disagree": 0, "too_close_to_tell": 1}, "on_each_pair's_order": {"agree": 1, "disagree": 0}}, "all methods": {"on_each_member's_sign": {"agree": 1, "disagree": 0, "too_close_to_tell": 1}, "on_each_pair's_order": {"agree": 1, "disagree": 0}}, "rev-vdW-DF2 against r²SCAN+rVV10": {"on_each_member's_sign": {"agree": 1, "disagree": 0, "too_close_to_tell": 1}, "on_each_pair's_order": {"agree": 1, "disagree": 0}, "mean_difference": 0.33, "mean_absolute_difference_as_percent_of_the_mean_size": 26.1, "mean_absolute_difference_in_changes_between_members_as_percent_of_their_mean_size": 21.3}, "RPBE against r²SCAN+rVV10": {"on_each_member's_sign": {"agree": 2, "disagree": 0}, "on_each_pair's_order": {"agree": 1, "disagree": 0}, "mean_difference": 0.18, "mean_absolute_difference_as_percent_of_the_mean_size": 29.2, "mean_absolute_difference_in_changes_between_members_as_percent_of_their_mean_size": 29.2}}}, {"quantity": "the energy of the whole removal from the bulk crystal, in eV", "methods_and_checks": ["A model of a step in thermal atomic layer etching. Materials and reagents are varied systematically, so this pair needn't be a known or workable etch. Each value is the energy of its equation's right side less the left, so a large positive one is a very unfavourable step. What isn't in square brackets is a gas. Each gas is the one written molecule, though some would condense or form dimers, as those of Al and Ga do strongly. Plane-wave PAW DFT, with no zero-point terms. Learned potentials proposed the structures, r²SCAN+rVV10 converged them, and any other method is a single point on those. RPBE has no dispersion term, so can put a state that dispersion binds, as it does a large adsorbed molecule, far too high. This sort of step hasn't been checked against measurements on surfaces."], "members": [{"member": "1", "note": "[Co's share of the crystal] + Htfac → Co(tfac) + 0.5 H₂.", "r²SCAN+rVV10": 2.78, "rev-vdW-DF2": 3.06, "RPBE": 2.58}, {"member": "2", "note": "[Co's share of the crystal] + 2 Htfac → Co(tfac)₂ + H₂. In r²SCAN+rVV10 another spin of Co(tfac)₂ lies within 0.3 eV, which the other methods didn't calculate and may prefer. Its own record lists a doubt.", "r²SCAN+rVV10": 0.25, "rev-vdW-DF2": 1.07, "RPBE": 0.78}], "agreement": {"margin": 0.03, "all methods but RPBE": {"on_each_member's_sign": {"agree": 2, "disagree": 0}, "on_each_pair's_order": {"agree": 1, "disagree": 0}}, "all methods": {"on_each_member's_sign": {"agree": 2, "disagree": 0}, "on_each_pair's_order": {"agree": 1, "disagree": 0}}, "rev-vdW-DF2 against r²SCAN+rVV10": {"on_each_member's_sign": {"agree": 2, "disagree": 0}, "on_each_pair's_order": {"agree": 1, "disagree": 0}, "mean_difference": 0.55, "mean_absolute_difference_as_percent_of_the_mean_size": 36.3, "mean_absolute_difference_in_changes_between_members_as_percent_of_their_mean_size": 21.3}, "RPBE against r²SCAN+rVV10": {"on_each_member's_sign": {"agree": 2, "disagree": 0}, "on_each_pair's_order": {"agree": 1, "disagree": 0}, "mean_difference": 0.165, "mean_absolute_difference_as_percent_of_the_mean_size": 24.1, "mean_absolute_difference_in_changes_between_members_as_percent_of_their_mean_size": 28.9}}}]}